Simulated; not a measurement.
{"material": "Fm-3m Cu(111) on C2/m Y₂Si₂O₇(110)", "family": "metals on semiconductors and insulators", "design": {"substrate": "Y2Si2O7", "film": "Cu", "fit": 1}, "method": "One abrupt interface between two stoichiometric slabs in vacuum, at 0 K, with the film strained to the substrate. Each crystal was relaxed beforehand in r²SCAN+rVV10 in VASP. The learned potential PET-MAD ranked its faces and endings, and with D3 chose the arrangement, and but for a ferromagnet set the film's thinning and inner displacements and each slab's far face, which DFT holds as they are. r²SCAN+rVV10 in our DFT code (PAW, 480 eV, dipole correction) relaxed up to 6 Å on each side of the interface, and the same atoms of each slab alone, for up to three pairs of endings. The values are those of the pair with the highest work of separation less what its two cuts cost in the potential. Band edges are those of the unstrained bulk crystals in HSE06, plus any spin–orbit shift from r²SCAN in VASP, lined up by the atoms' potentials in each slab's middle, and followed to the interface along any field there.", "check_against_measurements": {"summary": "The barriers were compared with published measurements on 249 pairs, whatever face was measured and with a pair's two barriers related by its measured gap, and were 0.45 eV off for electrons and 0.53 for holes (root mean square), with the largest misses on wide gaps. Their differences between two substrates under one metal beat predicting none, though for electrons only narrowly without the gaps of over 5 eV, but those between two metals on one substrate didn't: they were 0.44 eV off against 0.38, though 70% of those measured at 0.2 eV or more had the right sign. The works were compared with those of 62 pairs, mostly from liquid drops on ceramics or glass and then raised by 28% (the median by which the solid metals' calculated surface energies exceed their liquids' measured surface tensions), and were 0.76 J/m² too high on average, most of all on nitrides, SiC and diamond, and their differences were worse than predicting none (1.04 against 0.54 J/m²). The dipole is unchecked. Where two metals' barriers were calculated to differ by 0.65 eV or more, the measured difference was typically a third of that, so a ranking of metals is the calculation's, and may not hold in real contacts. The 25 electron barriers that were calculated at 0.6 eV or less, with 1.5 eV or more for holes, were 0.5 eV too low on average. About a fifth of the library was added after this comparison: most of its magnets, ordered alloys and semimetals, every crystal of over 24 atoms, and those with Pr, Nd or a noble gas. Eleven electron barriers with those metals, seven of them Cr's, were then 0.77 eV off, or 0.43 without Cr on BN, which was 2.2 eV too low. Three more were stopped unfinished.", "properties": {"electron barrier": {"bar": "missed, with an error in a change of substrate of 0.63 eV, against a bar of 0.40 and 1.31 for predicting no change", "least_change_taken_as_resolved": "0.65 eV"}, "hole barrier": {"bar": "missed, with an error in a change of substrate of 0.80 eV, against a bar of 0.40 and 1.71 for predicting no change", "least_change_taken_as_resolved": "0.8 eV"}}, "failed": {"a barrier's change between two metals on one substrate": "an error of 0.44 eV, against a bar of 0.40 and 0.38 for predicting no change", "work of separation": "an error in a change of 1.04 J/m², against a bar of 0.45 and 0.54 for predicting no change"}}, "warnings": ["Nothing tests whether the two crystals would react, or whether this interface could be grown. Other faces, endings or oxygen contents can give very different values."], "caution": "Some of these results are doubtful; see the notes after them.", "substrate": {"formula": "Y2Si2O7", "space_group": "C2/m", "lattice_lengths_A": [6.876, 8.965, 4.718], "face": "(110)", "cells_in_the_ending": 1, "outer_planes_before_relaxing": "O₂, Y at 0.4 Å, Si at 0.9 Å, O at 1.6 Å", "hse06_gap_eV": 6.62, "spin_orbit_coupling_included": true, "bare_ionisation_energy_eV": 7.84, "bare_electron_affinity_eV": 1.22}, "film": {"formula": "Cu", "space_group": "Fm-3m", "lattice_lengths_A": [3.569, 3.569, 3.569], "face": "(111)", "cells_in_the_ending": 1, "outer_planes_before_relaxing": "Cu, Cu at 2.1 Å", "bare_work_function_eV": 4.75}, "fit": "9 cells of Cu(111) on 2 of Y₂Si₂O₇(110), with [1-32] along [1-12], in 52.9 Å² and 142 atoms; the film is strained by +3.7% and +2.7% in the plane and −2.1% along its normal", "values": {"electron_barrier_eV": 2.47, "hole_barrier_eV": 4.14, "work_of_separation_J_per_m2": 0.9, "shortest_distance_across_A": 2.07, "interface_dipole_eV": 1.05}, "standard_errors": {}, "definitions": {"electron_barrier_eV": "The substrate's conduction edge less the Fermi level.", "hole_barrier_eV": "The Fermi level less the substrate's valence edge.", "work_of_separation_J_per_m2": "The energy to part the interface into two relaxed slabs, with the film still strained.", "shortest_distance_across_A": "The shortest distance between an atom of the substrate and one of the film.", "interface_dipole_eV": "How far joining raises the film's levels against the substrate's, from where a common vacuum level puts them."}, "search": ["the learned potential PET-MAD, with D3's dispersion, relaxed 32 placings, and has a work of separation of 1.12 J/m² for this one", "Y₂Si₂O₇ ends, before relaxing and in one cell of its face, in O₂, Y at 0.4 Å, Si at 0.9 Å, O at 1.6 Å"], "other_endings": [], "bonding": "shortest distance across 2.07 Å (Cu–O, the film's atom first); contacts within 1.17 times their covalent radii and 0.7 Å of both atoms' shortest: Cu–O 5.7 per nm² at 2.07–2.24 Å, Cu–Y 9.5 per nm² at 2.91–3.26 Å", "structure": {"cell_A": [[4.019, 5.606, 0.0], [-5.417, 5.606, 0.0], [0.0, 0.0, 46.08]], "symbols": "O O Y Si O O O Si Y O O O O Y Si O O O Si Y O O O O Y Si O O O Si Y O O O O Y Si O O O Si Y O O O O Y Si O O O Si Y O O O O Y Si O O O Si Y O O O O Y Si O O O Si Y O O O O Y Si O O O Si Y O O Cu Cu Cu Cu Cu Cu Cu Cu Cu Cu Cu Cu Cu Cu Cu Cu Cu Cu Cu Cu Cu Cu Cu Cu Cu Cu Cu Cu Cu Cu Cu Cu Cu Cu Cu Cu Cu Cu Cu Cu Cu Cu Cu Cu Cu Cu Cu Cu Cu Cu Cu Cu Cu Cu", "substrate_atoms": 88, "positions_from_the_learned_potential_A": [[-2.58, 6.01, 7.07], [-0.39, 2.73, 6.81], [1.14, 4.12, 7.42], [-1.92, 7.31, 7.75], [-3.05, 8.29, 8.48], [-0.96, 6.79, 9.01], [0.44, 4.53, 9.42], [-5.15, 5.72, 10.13], [1.89, 3.09, 10.62], [3.04, 5.03, 10.92], [-4.24, 6.63, 11.13], [-2.08, 7.97, 12.27], [0.75, 4.02, 12.3], [-2.8, 5.89, 12.7], [-1.15, 8.97, 13.17], [-2.08, 10.11, 13.88], [0.26, 2.48, 14.35], [-3.52, 6.06, 14.82], [0.98, 1.6, 15.52], [2.62, 4.67, 16.0], [-0.92, 6.55, 16.4], [-3.52, 8.2, 16.43], [-1.38, 9.53, 17.66], [1.45, 5.58, 17.69], [-2.1, 7.45, 18.09], [0.25, 4.93, 18.56], [0.02, 0.46, 19.27], [0.96, 4.04, 19.73], [-2.82, 7.62, 20.2], [1.68, 3.16, 20.91], [-1.4, 6.24, 21.38], [0.48, 2.51, 21.78], [2.6, 4.16, 21.81], [0.02, 5.52, 22.95], [-2.54, 7.14, 23.16], [-1.35, 9.03, 23.45], [-3.77, 6.43, 23.94], [0.74, 1.94, 24.71], [1.49, 5.25, 24.98], [-1.82, 9.43, 25.62], [2.38, 4.73, 26.25], [-0.03, 2.29, 26.75], [1.53, 3.73, 27.2], [-1.58, 6.18, 26.95], [2.14, 6.01, 7.07], [-1.09, 8.33, 6.81], [-3.58, 4.12, 7.42], [-1.22, 1.7, 7.75], [-2.35, 2.68, 8.48], [-0.27, 1.18, 9.01], [-4.28, 4.53, 9.42], [-0.44, 5.72, 10.13], [-2.83, 3.09, 10.62], [-1.68, 5.03, 10.92], [0.48, 6.63, 11.13], [-1.38, 2.36, 12.27], [0.05, 9.62, 12.3], [1.92, 5.89, 12.7], [-0.45, 3.36, 13.17], [-1.38, 4.51, 13.88], [-0.44, 8.09, 14.35], [1.2, 6.06, 14.82], [0.28, 7.2, 15.52], [-2.1, 4.67, 16.0], [-0.22, 0.94, 16.4], [1.2, 8.2, 16.43], [-0.68, 3.93, 17.66], [-3.27, 5.58, 17.69], [-1.4, 1.85, 18.09], [-4.47, 4.93, 18.56], [-0.68, 6.07, 19.27], [-3.76, 4.04, 19.73], [1.9, 7.62, 20.2], [-3.04, 3.16, 20.91], [3.32, 6.24, 21.38], [-0.22, 8.11, 21.78], [-2.12, 4.16, 21.81], [-4.68, 5.5, 22.95], [2.2, 7.1, 23.17], [-0.65, 3.43, 23.46], [0.95, 6.41, 23.94], [0.12, 7.59, 24.7], [-3.18, 5.33, 25.0], [-1.14, 3.82, 25.62], [-2.22, 4.89, 26.25], [-0.54, 8.05, 26.75], [-3.1, 4.0, 27.28], [2.88, 6.03, 27.06], [1.39, 4.59, 39.27], [2.84, 4.18, 37.29], [1.74, 3.15, 35.3], [1.4, 4.61, 33.33], [2.81, 4.24, 31.28], [1.75, 3.21, 29.2], [-0.41, 6.46, 39.27], [1.04, 6.05, 37.29], [-0.06, 5.02, 35.3], [-0.42, 6.46, 33.28], [1.07, 6.05, 31.3], [-0.05, 5.05, 29.32], [2.13, 7.08, 39.27], [-0.44, 1.07, 37.29], [2.48, 5.64, 35.3], [2.12, 7.1, 33.31], [-0.46, 1.06, 31.33], [2.54, 5.78, 29.18], [-2.22, 8.33, 39.27], [-0.77, 7.92, 37.29], [-1.87, 6.88, 35.3], [-2.24, 8.36, 33.3], [-0.81, 7.91, 31.33], [-1.88, 6.88, 29.22], [0.33, 8.95, 39.27], [-2.24, 2.94, 37.29], [0.68, 7.51, 35.3], [0.3, 8.97, 33.32], [-2.28, 2.99, 31.37], [0.66, 7.5, 29.44], [-1.15, 3.97, 39.27], [0.3, 3.56, 37.29], [-0.8, 2.52, 35.3], [-1.15, 4.0, 33.31], [0.34, 3.61, 31.33], [-0.81, 2.61, 29.49], [-1.48, 10.82, 39.27], [-4.05, 4.8, 37.29], [-1.13, 9.38, 35.3], [-1.48, 10.83, 33.31], [-4.04, 4.83, 31.32], [-1.17, 9.37, 29.42], [-2.96, 5.83, 39.27], [-1.51, 5.43, 37.29], [-2.6, 4.39, 35.3], [-2.95, 5.87, 33.29], [-1.54, 5.42, 31.25], [-2.68, 4.35, 29.25], [0.66, 2.1, 39.27], [-3.31, 7.3, 37.29], [-4.41, 6.26, 35.3], [0.65, 2.11, 33.29], [-3.3, 7.37, 31.26], [-4.41, 6.32, 29.38]], "relaxed_positions_A": [[-2.58, 6.01, 7.07], [-0.39, 2.73, 6.81], [1.14, 4.12, 7.42], [-1.92, 7.31, 7.75], [-3.05, 8.29, 8.48], [-0.96, 6.79, 9.01], [0.44, 4.53, 9.42], [-5.15, 5.72, 10.13], [1.89, 3.09, 10.62], [3.04, 5.03, 10.92], [-4.24, 6.63, 11.13], [-2.08, 7.97, 12.27], [0.75, 4.02, 12.3], [-2.8, 5.89, 12.7], [-1.15, 8.97, 13.17], [-2.08, 10.11, 13.88], [0.26, 2.48, 14.35], [-3.52, 6.06, 14.82], [0.98, 1.6, 15.52], [2.62, 4.67, 16.0], [-0.92, 6.55, 16.4], [-3.52, 8.2, 16.43], [-1.38, 9.53, 17.66], [1.45, 5.58, 17.69], [-2.1, 7.45, 18.09], [0.25, 4.93, 18.56], [0.02, 0.46, 19.27], [0.96, 4.04, 19.73], [-2.82, 7.62, 20.2], [1.68, 3.16, 20.91], [-1.4, 6.24, 21.38], [0.48, 2.51, 21.78], [2.6, 4.16, 21.81], [0.01, 5.51, 22.94], [-2.53, 7.14, 23.15], [-1.34, 9.04, 23.46], [-3.76, 6.41, 23.91], [0.75, 1.92, 24.7], [1.48, 5.22, 24.95], [-1.81, 9.45, 25.61], [2.37, 4.72, 26.24], [-0.01, 2.27, 26.75], [1.54, 3.7, 27.18], [-1.59, 6.19, 26.87], [2.14, 6.01, 7.07], [-1.09, 8.33, 6.81], [-3.58, 4.12, 7.42], [-1.22, 1.7, 7.75], [-2.35, 2.68, 8.48], [-0.27, 1.18, 9.01], [-4.28, 4.53, 9.42], [-0.44, 5.72, 10.13], [-2.83, 3.09, 10.62], [-1.68, 5.03, 10.92], [0.48, 6.63, 11.13], [-1.38, 2.36, 12.27], [0.05, 9.62, 12.3], [1.92, 5.89, 12.7], [-0.45, 3.36, 13.17], [-1.38, 4.51, 13.88], [-0.44, 8.09, 14.35], [1.2, 6.06, 14.82], [0.28, 7.2, 15.52], [-2.1, 4.67, 16.0], [-0.22, 0.94, 16.4], [1.2, 8.2, 16.43], [-0.68, 3.93, 17.66], [-3.27, 5.58, 17.69], [-1.4, 1.85, 18.09], [-4.47, 4.93, 18.56], [-0.68, 6.07, 19.27], [-3.76, 4.04, 19.73], [1.9, 7.62, 20.2], [-3.04, 3.16, 20.91], [3.32, 6.24, 21.38], [-0.22, 8.11, 21.78], [-2.12, 4.16, 21.81], [-4.67, 5.5, 22.91], [2.21, 7.09, 23.16], [-0.65, 3.42, 23.47], [0.96, 6.4, 23.93], [0.13, 7.59, 24.69], [-3.17, 5.27, 24.93], [-1.14, 3.79, 25.63], [-2.23, 4.87, 26.22], [-0.55, 8.05, 26.74], [-3.13, 4.04, 27.28], [2.86, 6.03, 27.05], [1.41, 4.61, 39.36], [2.85, 4.2, 37.38], [1.76, 3.16, 35.39], [1.39, 4.64, 33.39], [2.8, 4.25, 31.32], [1.74, 3.21, 29.23], [-0.4, 6.47, 39.36], [1.05, 6.07, 37.38], [-0.05, 5.03, 35.39], [-0.42, 6.48, 33.36], [1.05, 6.06, 31.36], [-0.07, 5.06, 29.38], [2.14, 7.1, 39.36], [-0.43, 1.08, 37.38], [2.49, 5.65, 35.39], [2.12, 7.13, 33.38], [-0.48, 1.08, 31.39], [2.53, 5.78, 29.24], [-2.21, 8.34, 39.36], [-0.76, 7.94, 37.38], [-1.85, 6.9, 35.39], [-2.23, 8.38, 33.37], [-0.81, 7.92, 31.4], [-1.87, 6.9, 29.31], [0.34, 8.97, 39.36], [-2.23, 2.95, 37.38], [0.69, 7.52, 35.39], [0.3, 8.99, 33.39], [-2.29, 2.99, 31.41], [0.64, 7.5, 29.48], [-1.14, 3.98, 39.36], [0.31, 3.58, 37.38], [-0.79, 2.54, 35.39], [-1.14, 4.02, 33.38], [0.32, 3.62, 31.38], [-0.82, 2.61, 29.53], [-1.47, 10.83, 39.36], [-4.04, 4.82, 37.38], [-1.12, 9.39, 35.39], [-1.48, 10.85, 33.38], [-4.06, 4.84, 31.37], [-1.17, 9.37, 29.47], [-2.94, 5.85, 39.36], [-1.49, 5.44, 37.38], [-2.59, 4.41, 35.39], [-2.96, 5.9, 33.36], [-1.56, 5.43, 31.31], [-2.68, 4.36, 29.28], [0.67, 2.11, 39.36], [-3.3, 7.31, 37.38], [-4.4, 6.28, 35.39], [0.65, 2.14, 33.36], [-3.31, 7.38, 31.32], [-4.42, 6.33, 29.44]], "largest_force_eV_per_A": 0.049}, "notes_on_the_results": {"known_limit": "Against measurements of liquid metals on crystals with a gap, this method's works of separation did worse than predicting no change. They are those of ideal, clean faces, and can be many times the measured ones, above all on diamond, SiC and nitrides. "}, "run_times": ["structure search with the learned potential PET-MAD and D3 (142 atoms): 251 s on 16 vCPUs (AMD EPYC).", "r²SCAN+rVV10 potentials and edges of a bulk crystal in our DFT code (11 atoms): 6 s on 16 vCPUs (AMD EPYC).", "HSE06 band edges of a bulk crystal in our DFT code (11 atoms): 8 s on 16 vCPUs (AMD EPYC).", "r²SCAN+rVV10 relaxation of a slab in our DFT code, 3 runs (54 to 142 atoms): 57 to 624 s each on 16 vCPUs (AMD EPYC, Intel Xeon).", "r²SCAN+rVV10 single point of a slab in our DFT code, 3 runs (54 to 142 atoms): 55 to 362 s each on 16 vCPUs (AMD EPYC)."]}